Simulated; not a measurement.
{"subject": "Diffusion of B along the Σ11 (113)[1-10] symmetric tilt boundary of Mo (bcc)", "series": ["Solutes and the host's own atoms diffusing along the Σ11 (113)[1-10] symmetric tilt boundary of Mo (bcc), in which the moving element changes", "Diffusion of B along grain boundaries of Mo (bcc), in which the boundary changes", "Diffusion of B along the Σ11 (113)[1-10] symmetric tilt boundary of metals, in which the host changes"], "method": "Plane-wave PAW r²SCAN, at a cutoff of 450 eV, with no spin–orbit coupling, zero-point energy, tunnelling or entropy. The periodic cell has 168 sites and one defect, 10.0 Å from its images. Its size is fixed, as are the atoms at its second boundary, 13.6 Å away. The perfect crystal's cell has 128 sites, and meshes that are about as dense. A learned potential proposed the defect's forms and the hops between them, some of several atoms at once, within about 4.5 Å of the boundary. An optimiser of ours then relaxed on r²SCAN's forces the forms that might be lowest, and the forms and saddles of the lowest routes, aiming at 0.03 eV/Å, on 4 k-points and with a Gaussian smearing of 0.25 eV. Those runs had no spin. Hops in which atoms pass from site to site in a ring round the cell were left out. Each relaxed hop was traced from end to end, in steps that move no atom by more than about 1 Å, so a short one may have no points but its ends and its top. No frequencies were calculated. Each energy is a single point on 22 k-points, with a search for lower electronic states, extrapolated from a smearing of 0.15 eV. There the program solves a few k-points and interpolates to the rest, and the search's trials take a coarser mesh. The other methods are such single points on r²SCAN's deciding structures, on 22 k-points, scaled to their own volume of Mo: PBEsol (300 eV, lengths × 0.9932) and RPBE (300 eV, lengths × 1.008). Lengths, charges and moments are r²SCAN's. A route is a chain of hops that carries B on without end, at least partly along the named direction, and its migration barrier is its highest point over that defect's lowest form. Each activation energy counts from the lowest state in its own cell, so where the boundary binds the mover it can have a higher one than the crystal and still carry more. An activation energy adds the cost of forming that defect from the lowest state of B in the same cell, with the host's atoms taken from or given to the perfect crystal. B was made to travel only as an interstitial.", "known_errors": "In random cases without a gap, a second search, twice as hard and on another potential, changed the easiest direction's value by 0.03 eV on average (2% of the mean value), and by over 0.1 eV in 4 of 32, and the other direction's by 0.02 eV on average (1% of the mean value), and by over 0.1 eV in 3 of 32. In tests, mostly of metals' grain boundaries, a new search in a cell of about twice the area changed the easiest direction's value by 0.15 eV on average (8% of the mean value), and by over 0.1 eV in 7 of 12, and the other direction's by 0.13 eV on average (6% of the mean value), and by over 0.1 eV in 3 of 11. One ordered boundary or interface at 0 K isn't a real one, which is more disordered and has many routes.", "lab_check": "This sort missed its lab check, of activation energies in metals. Differences between guests in one metal were off by 0.41 eV, or 148% of their measured size. Differences between metals' self-diffusion were off by 0.50 eV, or 54% of their measured size. Most guests' measurements are of the triple product, which includes segregation, and were compared with the route's top over the guest in the perfect crystal. The median of three of our higher-energy boundaries stood for a polycrystal. Each was taken in its easiest direction, though a real polycrystal needs the harder ones too.", "clean_boundary": {"method": "r²SCAN", "crystal": "bcc", "sigma": 11, "disorientation_deg": 50.48, "energy_J_m2": 2.032, "excess_volume_A": 0.28, "work_of_separation_J_m2": 4.6, "roomiest_hole_radius_A": 2.22, "roomiest_hole_radius_in_the_bulk_A": 1.76, "repeat_in_coincidence_cells": 1, "found_by": "A search of 5,109 trials on interatomic potentials, ranked by the learned PET-MAD, varied the grains' slide, the boundary's number of atoms and its repeat, at the crystal's composition. r²SCAN relaxed the lowest candidates, and this is the lowest of those that ended soundly, or the simplest that ties with it."}, "in_the_perfect_crystal": [{"defect": "B on a site", "searched": {"PET-MAD": {"starts": 5, "forms": 1}, "r²SCAN": {"forms": 1}}, "forms": [{"form": "A", "B": {"neighbours_A": {"Mo": [2.45, 2.46, 2.46, 2.47, 2.63]}, "next_atom_beyond_those_A": 3.0, "Voronoi_volume_A3": 14.9, "from_the_nearest_Mo_site_A": 0.48, "Bader_charge_e": -0.77}, "over_the_lowest_form_eV": {"r²SCAN": 0.0}}], "lowest_form_over_the_lowest_state_of_B_here_eV": {"r²SCAN": 0.35, "PBEsol": 0.19, "RPBE": 0.39}}, {"defect": "B as an interstitial", "searched": {"PET-MAD": {"starts": 18, "forms": 2, "paths": 10}, "r²SCAN": {"forms": 1, "paths": 1}}, "forms": [{"form": "A", "B": {"neighbours_A": {"Mo": [1.98, 1.98, 2.2, 2.2, 2.21, 2.21]}, "next_atom_beyond_those_A": 3.53, "Voronoi_volume_A3": 9.6, "Bader_charge_e": -1.09}, "over_the_lowest_form_eV": {"r²SCAN": 0.0}}], "lowest_form_over_the_lowest_state_of_B_here_eV": {"r²SCAN": 0.0, "PBEsol": 0.0, "RPBE": 0.0}, "main_hops": [{"hop": 1, "between_forms": ["A", "A"], "atoms_that_move_A": [["B", 1.58]], "B_at_the_top": {"neighbours_A": {"Mo": [2.04, 2.04, 2.04, 2.04]}, "next_atom_beyond_those_A": 2.77, "Voronoi_volume_A3": 10.5, "Bader_charge_e": -0.88}, "top_over_its_two_ends_eV": {"r²SCAN": [1.28, 1.28]}, "top_over_the_lowest_form_eV": {"r²SCAN": 1.28}}], "lowest_route_in_any_direction": {"hops_in_a_repeat": 2, "repeat_A": 3.15, "highest_hop": 1, "migration_barrier_eV": {"r²SCAN": 1.28, "PBEsol": 1.24, "RPBE": 1.2}}}], "at_the_boundary": [{"defect": "B on a site", "searched": {"PET-MAD": {"starts": 34, "forms": 18}, "r²SCAN": {"forms": 1}}, "forms": [{"form": "A", "B": {"height_A": 0.18, "neighbours_A": {"Mo": [2.32, 2.4, 2.46, 2.52, 2.52, 2.53, 2.53, 2.65, 2.69]}, "next_atom_beyond_those_A": 3.22, "Voronoi_volume_A3": 12.4, "from_the_nearest_Mo_site_A": 0.49, "Bader_charge_e": -1.0}, "over_the_lowest_form_eV": {"r²SCAN": 0.0}}], "lowest_form_over_the_lowest_state_of_B_here_eV": {"r²SCAN": 1.35, "PBEsol": 1.3, "RPBE": 1.35}}, {"defect": "B as an interstitial", "searched": {"PET-MAD": {"starts": 134, "forms": 58, "paths": 538}, "r²SCAN": {"forms": 14, "paths": 14, "further_tops_looked_at": 29}}, "forms": [{"form": "A", "B": {"height_A": 0.18, "neighbours_A": {"Mo": [2.2, 2.2, 2.25, 2.27, 2.28, 2.32, 2.33]}, "next_atom_beyond_those_A": 3.41, "Voronoi_volume_A3": 10.5, "Bader_charge_e": -1.14}, "over_the_lowest_form_eV": {"r²SCAN": 0.0}}, {"form": "B", "B": {"height_A": 0.18, "neighbours_A": {"Mo": [2.2, 2.2, 2.25, 2.27, 2.28, 2.32, 2.33]}, "next_atom_beyond_those_A": 3.41, "Voronoi_volume_A3": 10.5, "Bader_charge_e": -1.14}, "over_the_lowest_form_eV": {"r²SCAN": 0.0}}, {"form": "C", "B": {"height_A": 1.8, "neighbours_A": {"Mo": [2.12, 2.21, 2.22, 2.24, 2.28, 2.29]}, "next_atom_beyond_those_A": 3.12, "Voronoi_volume_A3": 11.2, "Bader_charge_e": -1.05}, "over_the_lowest_form_eV": {"r²SCAN": 1.16}}, {"form": "D", "B": {"height_A": 0.18, "neighbours_A": {"Mo": [2.19, 2.25, 2.26, 2.26, 2.29, 2.31, 2.33]}, "next_atom_beyond_those_A": 3.37, "Voronoi_volume_A3": 10.7, "Bader_charge_e": -1.15}, "host_atoms_well_off_their_sites": 2, "over_the_lowest_form_eV": {"r²SCAN": 1.23}}, {"form": "E", "B": {"height_A": 1.06, "neighbours_A": {"Mo": [2.04, 2.06, 2.23, 2.23, 2.26, 2.43]}, "next_atom_beyond_those_A": 3.43, "Voronoi_volume_A3": 11.0, "Bader_charge_e": -1.08}, "over_the_lowest_form_eV": {"r²SCAN": 2.21}}, {"form": "F", "B": {"height_A": 1.67, "neighbours_A": {"Mo": [2.07, 2.13, 2.19, 2.19, 2.25, 2.29]}, "next_atom_beyond_those_A": 3.45, "Voronoi_volume_A3": 10.7, "Bader_charge_e": -1.09}, "host_atoms_well_off_their_sites": 1, "over_the_lowest_form_eV": {"r²SCAN": 2.32}}, {"form": "G", "B": {"height_A": 0.17, "neighbours_A": {"Mo": [2.09, 2.1, 2.1, 2.11, 2.26, 2.26]}, "next_atom_beyond_those_A": 3.29, "Voronoi_volume_A3": 10.1, "Bader_charge_e": -1.07}, "over_the_lowest_form_eV": {"r²SCAN": 2.44}}, {"form": "H", "B": {"height_A": 0.17, "neighbours_A": {"Mo": [2.09, 2.1, 2.1, 2.11, 2.26, 2.26]}, "next_atom_beyond_those_A": 3.29, "Voronoi_volume_A3": 10.1, "Bader_charge_e": -1.07}, "over_the_lowest_form_eV": {"r²SCAN": 2.44}}, {"form": "I", "B": {"height_A": 0.19, "neighbours_A": {"Mo": [2.36, 2.42, 2.44, 2.44, 2.46, 2.49, 2.73, 2.74, 2.78, 2.86]}, "next_atom_beyond_those_A": 3.32, "Voronoi_volume_A3": 12.6, "Bader_charge_e": -0.98}, "host_atoms_well_off_their_sites": 3, "over_the_lowest_form_eV": {"r²SCAN": 2.72}}, {"form": "J", "B": {"height_A": 0.13, "neighbours_A": {"Mo": [2.15, 2.15, 2.35, 2.35, 2.45, 2.61, 2.62]}, "next_atom_beyond_those_A": 2.69, "Voronoi_volume_A3": 11.5, "Bader_charge_e": -1.0}, "host_atoms_well_off_their_sites": 1, "over_the_lowest_form_eV": {"r²SCAN": 2.92}}], "lowest_form_over_the_lowest_state_of_B_here_eV": {"r²SCAN": 0.0, "PBEsol": 0.0, "RPBE": 0.0}, "main_hops": [{"hop": 1, "between_forms": ["B", "C"], "atoms_that_move_A": [["B", 2.85]], "B_at_the_top": {"height_A": 1.22, "neighbours_A": {"Mo": [2.09, 2.2, 2.33, 2.36, 2.52, 2.69]}, "next_atom_beyond_those_A": 3.01, "Voronoi_volume_A3": 13.1, "Bader_charge_e": -0.81}, "top_over_its_two_ends_eV": {"r²SCAN": [2.06, 0.9]}, "top_over_the_lowest_form_eV": {"r²SCAN": 2.06}}, {"hop": 2, "between_forms": ["H", "F"], "atoms_that_move_A": [["B", 2.13], ["Mo", 0.89]], "B_at_the_top": {"height_A": 0.48, "neighbours_A": {"Mo": [2.11, 2.13, 2.35, 2.35, 2.47, 2.5]}, "next_atom_beyond_those_A": 2.96, "Voronoi_volume_A3": 12.5, "Bader_charge_e": -0.88}, "top_over_its_two_ends_eV": {"r²SCAN": [0.94, 1.06]}, "top_over_the_lowest_form_eV": {"r²SCAN": 3.38}}, {"hop": 3, "between_forms": ["E", "F"], "atoms_that_move_A": [["B", 1.72], ["Mo", 0.8]], "B_at_the_top": {"height_A": 1.35, "neighbours_A": {"Mo": [2.09, 2.11, 2.11, 2.15]}, "next_atom_beyond_those_A": 2.58, "Voronoi_volume_A3": 11.2, "Bader_charge_e": -0.96}, "top_over_its_two_ends_eV": {"r²SCAN": [1.17, 1.06]}, "top_over_the_lowest_form_eV": {"r²SCAN": 3.38}}, {"hop": 4, "between_forms": ["D", "I"], "atoms_that_move_A": [["B", 2.48], ["Mo", 2.12]], "B_at_the_top": {"height_A": 0.21, "neighbours_A": {"Mo": [2.15, 2.19, 2.29, 2.34, 2.38]}, "next_atom_beyond_those_A": 2.95, "Voronoi_volume_A3": 13.9, "Bader_charge_e": -0.82}, "top_over_its_two_ends_eV": {"r²SCAN": [2.46, 0.97]}, "top_over_the_lowest_form_eV": {"r²SCAN": 3.69}}, {"hop": 5, "between_forms": ["G", "J"], "atoms_that_move_A": [["B", 2.72], ["Mo", 1.26]], "B_at_the_top": {"height_A": 0.48, "neighbours_A": {"Mo": [2.02, 2.15, 2.23, 2.27, 2.3]}, "next_atom_beyond_those_A": 2.84, "Voronoi_volume_A3": 11.5, "Bader_charge_e": -0.9}, "top_over_its_two_ends_eV": {"r²SCAN": [1.48, 0.99]}, "top_over_the_lowest_form_eV": {"r²SCAN": 3.91}}], "lowest_route_along_[1-10]": {"hops_in_a_repeat": 2, "repeat_A": {"[1-10]": 4.46, "[33-2]": 0.0}, "highest_hop": 1, "migration_barrier_eV": {"r²SCAN": 2.06, "PBEsol": 2.06, "RPBE": 1.97}}, "lowest_route_along_[33-2]": {"hops_in_a_repeat": 10, "repeat_A": {"[1-10]": 6.68, "[33-2]": 7.39}, "highest_hop": 5, "migration_barrier_eV": {"r²SCAN": 3.91, "PBEsol": 3.91, "RPBE": 3.69}}}], "result": {"in the perfect crystal": {"carried_in_r²SCAN_by": "B as an interstitial", "activation_energy_eV": {"r²SCAN": 1.28, "PBEsol": 1.24, "RPBE": 1.2}}, "along [1-10]": {"carried_in_r²SCAN_by": "B as an interstitial", "activation_energy_eV": {"r²SCAN": 2.06, "PBEsol": 2.06, "RPBE": 1.97}}, "along [33-2]": {"carried_in_r²SCAN_by": "B as an interstitial", "activation_energy_eV": {"r²SCAN": 3.91, "PBEsol": 3.91, "RPBE": 3.69}}, "segregation_energy_eV_negative_if_bound": {"r²SCAN": -3.75, "PBEsol": -3.74, "RPBE": -3.46}, "easiest_top_over_the_lowest_state_in_the_perfect_crystal_eV": {"r²SCAN": -1.69, "PBEsol": -1.68, "RPBE": -1.48}, "easiest_direction_less_the_perfect_crystal_eV": {"r²SCAN": 0.78, "PBEsol": 0.82, "RPBE": 0.77}, "agreement": "The methods agree on the sign. In r²SCAN, PBEsol and RPBE the activation energy is higher along the boundary. They span 0.05 eV, or 6% of the largest.", "with_the_segregation_energy_counted": {"about": "That difference plus the segregation energy is the change in the activation energy of the flux of B, while it's dilute and in equilibrium with the perfect crystal. A strongly bound one soon fills its sites, and then gains less.", "easiest_direction_less_the_perfect_crystal_eV": {"r²SCAN": -2.97, "PBEsol": -2.91, "RPBE": -2.68}, "agreement": "The methods agree on the sign. In r²SCAN, PBEsol and RPBE that flux has a lower activation energy along the boundary. They span 0.29 eV, or 10% of the largest."}, "log10_rates": {"about": "The common logarithm of (kT/h) exp(−E/kT), per second, with that activation energy as E. The prefactor is assumed, and entropies and correlation are left out, so it may be off by a few powers of ten.", "at_100_C": {"easiest direction": {"r²SCAN": -14.9, "PBEsol": -14.9, "RPBE": -13.7, "spread": 1.2}, "perfect crystal": {"r²SCAN": -4.4, "PBEsol": -3.9, "RPBE": -3.3, "spread": 1.1}}, "at_400_C": {"easiest direction": {"r²SCAN": -2.3, "PBEsol": -2.3, "RPBE": -1.6, "spread": 0.7}, "perfect crystal": {"r²SCAN": 3.6, "PBEsol": 3.9, "RPBE": 4.2, "spread": 0.6}}}}, "structures": {"of": "B as an interstitial, at the boundary, relaxed in r²SCAN", "cell_A": [[6.6838, 7.3892, 0.0], [-6.6838, 7.3892, 0.0], [0.0, 0.0, 27.1508]], "boundary_at_z_A": 13.58, "symbols": "Mo Mo Mo Mo Mo Mo Mo Mo Mo Mo Mo Mo Mo Mo Mo Mo Mo Mo Mo Mo Mo Mo Mo Mo Mo Mo Mo Mo Mo Mo Mo Mo Mo Mo Mo Mo Mo Mo Mo Mo Mo Mo Mo Mo Mo Mo Mo Mo Mo Mo Mo Mo Mo Mo Mo Mo Mo Mo Mo Mo Mo Mo Mo Mo Mo Mo Mo Mo Mo Mo Mo Mo Mo Mo Mo Mo Mo Mo Mo Mo Mo Mo Mo Mo Mo Mo Mo Mo Mo Mo Mo Mo Mo Mo Mo Mo Mo Mo Mo Mo Mo Mo Mo Mo Mo Mo Mo Mo Mo Mo Mo Mo Mo Mo Mo Mo Mo Mo Mo Mo Mo Mo Mo Mo Mo Mo Mo Mo Mo Mo Mo Mo Mo Mo Mo Mo Mo Mo Mo Mo Mo Mo Mo Mo Mo Mo Mo Mo Mo Mo Mo Mo Mo Mo Mo Mo Mo Mo Mo Mo Mo Mo Mo Mo Mo Mo Mo Mo B", "lowest_form_A": [[-1.11, 7.18, 0.16], [-1.11, 4.39, 0.2], [3.34, 1.75, 0.41], [1.11, 6.43, 1.46], [1.11, 3.72, 1.67], [1.11, 1.04, 25.18], [1.11, 3.63, 25.9], [1.11, 6.36, 26.04], [-3.34, 14.56, 0.16], [-3.34, 11.78, 0.2], [1.11, 9.14, 0.41], [-1.11, 13.82, 1.46], [-1.11, 11.11, 1.67], [-1.11, 8.43, 25.18], [-1.11, 11.02, 25.9], [-1.11, 13.75, 26.04], [1.11, 14.56, 0.16], [1.11, 11.78, 0.2], [5.57, 9.14, 0.41], [3.34, 13.82, 1.46], [3.34, 11.11, 1.67], [3.34, 8.43, 25.18], [3.34, 11.02, 25.9], [3.34, 13.75, 26.04], [1.11, 1.13, 2.28], [-1.12, 5.72, 2.75], [3.34, 3.08, 3.08], [3.34, 0.4, 3.66], [1.11, 5.05, 4.15], [1.11, 2.41, 4.57], [-1.11, 7.09, 5.07], [-1.12, 4.4, 5.55], [3.34, 1.74, 5.99], [1.12, 6.43, 6.48], [1.11, 3.74, 6.97], [1.12, 1.05, 7.44], [-1.11, 5.74, 7.93], [3.34, 3.07, 8.38], [3.35, 0.39, 8.84], [1.12, 5.06, 9.35], [1.12, 2.42, 9.79], [-1.11, 7.07, 10.25], [-1.11, 4.4, 10.87], [3.34, 1.75, 11.18], [1.12, 6.36, 11.6], [1.12, 3.74, 12.29], [1.12, 0.99, 12.46], [3.36, 0.19, 13.75], [3.38, 2.92, 13.76], [-1.08, 5.6, 13.78], [1.12, 0.98, 15.04], [1.12, 3.72, 15.22], [1.12, 6.33, 15.91], [3.34, 1.7, 16.33], [-1.11, 4.35, 16.65], [-1.11, 7.02, 17.25], [1.12, 2.37, 17.72], [1.12, 5.0, 18.16], [3.34, 0.33, 18.67], [3.34, 3.0, 19.13], [-1.11, 5.67, 19.58], [1.12, 0.98, 20.07], [1.12, 3.67, 20.55], [1.11, 6.35, 21.03], [3.34, 1.66, 21.52], [-1.11, 4.32, 21.97], [-1.11, 7.0, 22.43], [1.12, 2.33, 22.94], [1.11, 4.95, 23.39], [3.34, 0.32, 23.83], [3.34, 2.98, 24.47], [-1.11, 5.63, 24.77], [-1.11, 8.52, 2.28], [-3.34, 13.11, 2.75], [1.11, 10.46, 3.08], [1.11, 7.79, 3.66], [-1.12, 12.44, 4.14], [-1.11, 9.8, 4.57], [-3.34, 14.48, 5.07], [-3.34, 11.79, 5.55], [1.11, 9.13, 6.0], [-1.11, 13.82, 6.48], [-1.11, 11.13, 6.96], [-1.11, 8.44, 7.44], [-3.34, 13.13, 7.93], [1.12, 10.46, 8.38], [1.12, 7.78, 8.85], [-1.11, 12.46, 9.35], [-1.11, 9.83, 9.8], [-3.34, 14.46, 10.25], [-3.34, 11.79, 10.87], [1.12, 9.16, 11.17], [-1.11, 13.73, 11.59], [-1.11, 11.15, 12.3], [-1.11, 8.42, 12.46], [1.12, 7.72, 13.75], [1.12, 10.44, 13.77], [-3.37, 12.99, 13.78], [-1.12, 8.38, 15.05], [-1.12, 11.1, 15.23], [-1.11, 13.69, 15.9], [1.12, 9.12, 16.34], [-3.34, 11.74, 16.65], [-3.34, 14.41, 17.25], [-1.11, 9.77, 17.72], [-1.11, 12.4, 18.16], [1.12, 7.72, 18.67], [1.12, 10.4, 19.14], [-3.34, 13.06, 19.58], [-1.11, 8.37, 20.07], [-1.11, 11.06, 20.55], [-1.11, 13.74, 21.03], [1.12, 9.05, 21.52], [-3.34, 11.71, 21.97], [-3.34, 14.39, 22.43], [-1.11, 9.72, 22.94], [-1.12, 12.34, 23.39], [1.11, 7.71, 23.84], [1.11, 10.37, 24.47], [-3.34, 13.02, 24.77], [3.34, 8.52, 2.28], [1.11, 13.11, 2.75], [5.57, 10.46, 3.08], [5.57, 7.79, 3.66], [3.34, 12.44, 4.14], [3.34, 9.8, 4.57], [1.11, 14.48, 5.07], [1.11, 11.79, 5.54], [5.57, 9.13, 5.99], [3.34, 13.82, 6.48], [3.34, 11.13, 6.96], [3.34, 8.44, 7.44], [1.12, 13.13, 7.93], [5.57, 10.46, 8.38], [5.57, 7.78, 8.84], [3.34, 12.46, 9.35], [3.34, 9.83, 9.8], [1.12, 14.47, 10.24], [1.12, 11.8, 10.87], [5.58, 9.14, 11.18], [3.34, 13.73, 11.59], [3.34, 11.15, 12.3], [3.34, 8.42, 12.46], [5.56, 7.58, 13.75], [5.54, 10.31, 13.76], [1.11, 13.03, 13.89], [3.35, 8.38, 15.05], [3.35, 11.1, 15.23], [3.34, 13.69, 15.9], [5.58, 9.09, 16.33], [1.12, 11.75, 16.66], [1.12, 14.41, 17.25], [3.35, 9.77, 17.72], [3.34, 12.4, 18.16], [5.57, 7.72, 18.67], [5.57, 10.39, 19.13], [1.12, 13.06, 19.58], [3.34, 8.37, 20.07], [3.34, 11.06, 20.55], [3.34, 13.74, 21.03], [5.57, 9.05, 21.52], [1.11, 11.72, 21.97], [1.11, 14.39, 22.43], [3.34, 9.72, 22.94], [3.34, 12.34, 23.39], [5.57, 7.71, 23.84], [5.57, 10.37, 24.47], [1.12, 13.02, 24.77], [1.12, 5.47, 13.76]], "top_of_the_easiest_route_A": [[-1.11, 7.18, 0.16], [-1.11, 4.39, 0.2], [3.34, 1.75, 0.41], [1.11, 6.43, 1.46], [1.11, 3.72, 1.67], [1.11, 1.04, 25.18], [1.11, 3.63, 25.9], [1.11, 6.36, 26.04], [-3.34, 14.56, 0.16], [-3.34, 11.78, 0.2], [1.11, 9.14, 0.41], [-1.11, 13.82, 1.46], [-1.11, 11.11, 1.67], [-1.11, 8.43, 25.18], [-1.11, 11.02, 25.9], [-1.11, 13.75, 26.04], [1.11, 14.56, 0.16], [1.11, 11.78, 0.2], [5.57, 9.14, 0.41], [3.34, 13.82, 1.46], [3.34, 11.11, 1.67], [3.34, 8.43, 25.18], [3.34, 11.02, 25.9], [3.34, 13.75, 26.04], [1.12, 1.13, 2.28], [-1.11, 5.72, 2.75], [3.35, 3.08, 3.09], [3.35, 0.41, 3.65], [1.13, 5.06, 4.14], [1.13, 2.42, 4.57], [-1.1, 7.11, 5.07], [-1.1, 4.42, 5.54], [3.37, 1.75, 6.0], [1.14, 6.45, 6.47], [1.14, 3.76, 6.95], [1.14, 1.08, 7.43], [-1.09, 5.77, 7.92], [3.38, 3.1, 8.37], [3.38, 0.42, 8.85], [1.15, 5.1, 9.33], [1.15, 2.48, 9.79], [-1.09, 7.11, 10.24], [-1.08, 4.45, 10.88], [3.38, 1.81, 11.2], [1.14, 6.39, 11.55], [1.13, 3.83, 12.31], [1.17, 1.09, 12.45], [3.37, 0.28, 13.73], [3.31, 3.16, 13.8], [-1.16, 5.64, 13.97], [1.12, 0.98, 15.04], [1.03, 3.66, 15.31], [1.0, 6.28, 16.02], [3.32, 1.68, 16.33], [-1.18, 4.3, 16.69], [-1.18, 7.0, 17.27], [1.07, 2.33, 17.75], [1.06, 4.97, 18.23], [3.31, 0.3, 18.66], [3.32, 2.98, 19.14], [-1.15, 5.65, 19.6], [1.09, 0.95, 20.07], [1.09, 3.64, 20.57], [1.09, 6.33, 21.05], [3.32, 1.64, 21.53], [-1.14, 4.3, 21.98], [-1.13, 6.98, 22.44], [1.1, 2.31, 22.94], [1.1, 4.94, 23.4], [3.33, 0.31, 23.83], [3.34, 2.98, 24.48], [-1.12, 5.62, 24.77], [-1.11, 8.52, 2.28], [-3.34, 13.11, 2.75], [1.12, 10.47, 3.08], [1.13, 7.8, 3.65], [-1.1, 12.45, 4.14], [-1.1, 9.81, 4.56], [-3.32, 14.5, 5.06], [-3.32, 11.81, 5.54], [1.14, 9.14, 5.99], [-1.08, 13.84, 6.47], [-1.08, 11.15, 6.96], [-1.08, 8.46, 7.44], [-3.31, 13.16, 7.91], [1.15, 10.48, 8.39], [1.16, 7.82, 8.83], [-1.07, 12.48, 9.33], [-1.06, 9.84, 9.8], [-3.28, 14.51, 10.22], [-3.29, 11.81, 10.79], [1.16, 9.15, 11.19], [-0.97, 13.79, 11.56], [-1.03, 11.13, 12.27], [-1.06, 8.42, 12.48], [1.19, 7.42, 13.78], [1.13, 10.34, 13.76], [-3.05, 13.22, 13.05], [-1.11, 8.37, 15.04], [-1.11, 11.08, 15.22], [-1.14, 13.66, 15.87], [1.09, 9.06, 16.33], [-3.38, 11.7, 16.75], [-3.37, 14.36, 17.28], [-1.14, 9.74, 17.73], [-1.13, 12.37, 18.16], [1.08, 7.7, 18.7], [1.09, 10.37, 19.13], [-3.37, 13.04, 19.61], [-1.14, 8.35, 20.08], [-1.13, 11.03, 20.56], [-1.13, 13.72, 21.03], [1.1, 9.04, 21.53], [-3.36, 11.7, 21.98], [-3.36, 14.37, 22.44], [-1.13, 9.7, 22.94], [-1.12, 12.33, 23.39], [1.1, 7.7, 23.84], [1.11, 10.37, 24.48], [-3.34, 13.01, 24.77], [3.35, 8.52, 2.28], [1.12, 13.11, 2.75], [5.58, 10.47, 3.08], [5.58, 7.8, 3.65], [3.36, 12.45, 4.14], [3.36, 9.81, 4.56], [1.14, 14.5, 5.07], [1.14, 11.81, 5.54], [5.59, 9.15, 5.99], [3.37, 13.84, 6.48], [3.37, 11.15, 6.96], [3.38, 8.47, 7.42], [1.15, 13.16, 7.92], [5.6, 10.49, 8.38], [5.61, 7.82, 8.83], [3.38, 12.49, 9.35], [3.38, 9.85, 9.79], [1.17, 14.51, 10.24], [1.17, 11.8, 10.87], [5.62, 9.2, 11.17], [3.37, 13.76, 11.61], [3.37, 11.19, 12.3], [3.39, 8.5, 12.47], [5.64, 7.68, 13.74], [5.58, 10.41, 13.78], [1.13, 13.03, 13.97], [3.33, 8.26, 15.06], [3.32, 11.02, 15.23], [3.31, 13.65, 15.84], [5.54, 9.05, 16.34], [1.09, 11.69, 16.65], [1.08, 14.36, 17.23], [3.31, 9.71, 17.73], [3.3, 12.36, 18.15], [5.54, 7.68, 18.67], [5.54, 10.36, 19.14], [1.09, 13.03, 19.58], [3.32, 8.34, 20.08], [3.32, 11.03, 20.56], [3.32, 13.72, 21.03], [5.55, 9.03, 21.52], [1.1, 11.7, 21.98], [1.1, 14.37, 22.43], [3.33, 9.7, 22.94], [3.33, 12.33, 23.39], [5.56, 7.7, 23.84], [5.56, 10.36, 24.48], [1.11, 13.01, 24.77], [2.59, 5.36, 14.8]]}, "run_times": ["search for forms and paths on the learned potential PET-MAD, 18 runs (128 to 169 atoms): 3 to 409 s each on 8 vCPUs (AMD EPYC, Intel Xeon).", "search for forms and paths on the learned potential PET-MAD (169 atoms): 5,249 s on 16 vCPUs (Intel Xeon).", "force constants on the learned potential PET-MAD, from which DFT's optimiser starts, 11 runs (168 to 169 atoms): 44 to 192 s each on 8 vCPUs (AMD EPYC, Intel Xeon).", "r²SCAN relaxations of forms, paths and saddles in the DFT code, 17 runs (168 to 169 atoms): 12 to 188 s each on one H100.", "r²SCAN single point, with a search for lower electronic states, in the DFT code, 19 runs (128 to 169 atoms): 31 to 58 s each on one H100.", "PBEsol stresses of the perfect crystal, for its lattice, in the DFT code (1 atoms): 5 s on 16 vCPUs (AMD EPYC).", "PBEsol single point, with a search for lower electronic states, in the DFT code, 8 runs (128 to 169 atoms): 21 to 34 s each on one H100.", "RPBE stresses of the perfect crystal, for its lattice, in the DFT code (1 atoms): 4 s on 16 vCPUs (AMD EPYC).", "RPBE single point, with a search for lower electronic states, in the DFT code, 8 runs (128 to 169 atoms): 15 to 49 s each on one H100.", "r²SCAN single point, with a search for lower electronic states, in the DFT code (168 atoms): 50 s on one H200.", "PBEsol single point, with a search for lower electronic states, in the DFT code (168 atoms): 21 s on one H200.", "RPBE single point, with a search for lower electronic states, in the DFT code (168 atoms): 23 s on one H200.", "r²SCAN relaxations of forms, paths and saddles in the DFT code, 3 runs (128 to 129 atoms): 441 to 855 s each on 8 vCPUs (AMD EPYC, Intel Xeon).", "r²SCAN single point, with a search for lower electronic states, in the DFT code (128 atoms): 265 s on 16 vCPUs (AMD EPYC).", "PBEsol single point, with a search for lower electronic states, in the DFT code (128 atoms): 143 s on 16 vCPUs (AMD EPYC).", "RPBE single point, with a search for lower electronic states, in the DFT code (128 atoms): 108 s on 16 vCPUs (AMD EPYC)."]}